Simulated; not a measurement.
{"material": "Cmcm KCuO₂(110) on R-3m B₆P(01-12)", "family": "junctions of semiconductors and insulators", "design": {"substrate": "B6P", "film": "KCuO2", "fit": 1}, "method": "One abrupt interface between two stoichiometric slabs in vacuum, at 0 K, with the film strained to the substrate. Indices are on the axes of each space group's standard setting. Each crystal was relaxed beforehand in r²SCAN+rVV10 in VASP. The learned potential PET-MAD ranked its faces and endings, and with D3 chose the arrangement, and but for magnetic metals and some other magnets set the film's thinning and inner displacements and each slab's far face, which DFT holds as they are. r²SCAN+rVV10 in our DFT code (PAW, 480 eV, dipole correction) relaxed up to 6 Å on each side of the interface, and the same atoms of each slab alone, for up to three pairs of endings. The values are those of the pair with the highest work of separation less the cost of its two cuts, which is the potential's less what the bare slabs gain in DFT. Band edges are those of the unstrained bulk crystals in HSE06, plus any spin–orbit shift from r²SCAN in VASP, lined up by the atoms' potentials in each slab's middle, and followed to the interface along any field there.", "check_against_measurements": {"summary": "The valence offsets were compared with published measurements on 103 pairs, whatever face was measured, and the conduction offsets on 40, many of them derived from measured gaps. They were 0.91 and 0.93 eV off (root mean square). Half of the valence offsets were within 0.38 eV, but 19 missed by over 1 eV, and the worst by 3.9 eV. Sorted afterwards, those with a face that is said to be made neutral by a partly filled plane, or with a warning of a field, did no better than predicting no change, and those with a gap of over 6 eV were about 1.2 eV off. The work and the dipole are unchecked. About a fifth of the library was added after this comparison: most of its magnets, ordered alloys and semimetals, every crystal of over 24 atoms, and those with Pr, Nd or a noble gas.", "properties": {"valence offset": {"bar": "missed, with a mean error in a change of 0.92 eV, against a bar of 0.35 and 1.76 for predicting no change", "least_change_taken_as_resolved": "0.95 eV"}, "conduction offset": {"bar": "missed, with a mean error in a change of 0.70 eV, against a bar of 0.35 and 1.42 for predicting no change", "least_change_taken_as_resolved": "0.95 eV"}}}, "known_limit": "Our DFT code often warns that a k-mesh, which is shifted off Γ, lacks the crystal's symmetry. For 107 bulk crystals with that warning, the HSE06 gaps were within 0.1 eV of VASP's. Its effect on the slabs is untested.", "warnings": ["Nothing tests how far the two crystals would react in time, or whether this interface could be grown. Other faces, endings or oxygen contents can give very different values."], "caution": "Some of these results are doubtful; see the notes after them.", "substrate": {"formula": "B6P", "space_group": "R-3m", "lattice_lengths_A": [5.972, 5.972, 11.814], "face": "(01-12)", "cells_in_the_ending": 1, "outer_planes_before_relaxing": "B₃, P at 0.7 Å, B₃ at 1.1 Å, B₃ at 1.7 Å", "on_the_relaxed_bare_face": "each element's outermost atom lies at a depth of 0.0 Å for B and 0.4 Å for P", "hse06_gap_eV": 3.2, "r2scan_rvv10_gap_without_spin_orbit_coupling_eV": 2.64, "spin_orbit_coupling_included": false, "bare_ionisation_energy_eV": 6.59, "bare_electron_affinity_eV": 3.39}, "film": {"formula": "KCuO2", "space_group": "Cmcm", "lattice_lengths_A": [4.301, 11.591, 5.406], "face": "(110)", "cells_in_the_ending": 1, "outer_planes_before_relaxing": "K, O₂ at 0.8 Å, Cu₂ at 1.2 Å, O₂ at 1.6 Å", "on_the_relaxed_bare_face": "each element's outermost atom lies at a depth of 0.0 Å for K, 0.8 Å for O and 1.2 Å for Cu", "note": "The lattice lengths are the unstrained crystal's, and the bare levels the strained film's.", "hse06_gap_eV": 2.94, "r2scan_rvv10_gap_without_spin_orbit_coupling_eV": 1.23, "spin_orbit_coupling_included": true, "bare_ionisation_energy_eV": 5.01, "bare_electron_affinity_eV": 2.06}, "fit": "1 cell of KCuO₂(110) on 1 of B₆P(01-12), with [001] along [01-1-1], in 31.3 Å² and 118 atoms; the film is strained by −3.2% and −3.4% in the plane and +5.9% along its normal", "values": {"valence_offset_eV": -2.06, "conduction_offset_eV": -2.32, "work_of_separation_J_per_m2": 2.38, "shortest_distance_across_A": 1.34, "interface_dipole_eV": -3.65, "alignment": "staggered (type II), with the lower conduction edge in KCuO₂ and the higher valence edge in B₆P"}, "standard_errors": {}, "definitions": {"valence_offset_eV": "The film's valence edge less the substrate's.", "conduction_offset_eV": "The film's conduction edge less the substrate's.", "work_of_separation_J_per_m2": "The energy to part the interface into two relaxed slabs, with the film still strained.", "shortest_distance_across_A": "The shortest distance between an atom of the substrate and one of the film.", "interface_dipole_eV": "How far joining raises the film's levels against the substrate's, from where a common vacuum level puts them."}, "search": ["the learned potential PET-MAD, with D3's dispersion, relaxed 32 placings, and has a work of separation of 2.86 J/m² for this one", "B₆P ends, before relaxing and in one cell of its face, in B₃, P at 0.7 Å, B₃ at 1.1 Å, B₃ at 1.7 Å", "KCuO₂ ends, before relaxing and in one cell of its face, in K, O₂ at 0.8 Å, Cu₂ at 1.2 Å, O₂ at 1.6 Å"], "other_endings": [], "bonding": "shortest distance across 1.34 Å (O–B, the film's atom first); contacts within 1.17 times their covalent radii and 0.7 Å of both atoms' shortest: O–B 6.4 per nm² at 1.34–1.40 Å, Cu–B 3.2 per nm² at 2.39 Å, K–P 3.2 per nm² at 3.10 Å", "structure": {"cell_A": [[5.234, 0.0, 0.0], [0.0, 5.972, 0.0], [0.0, 0.0, 57.6]], "symbols": "B B B P B B B B B B P B B B B B B P B B B B B B P B B B B B B P B B B B B B P B B B B B B P B B B B B B P B B B B B B P B B B B B B P B B B K O O Cu Cu O O K K O O Cu Cu O O K K O O Cu Cu O O K K O O Cu Cu O O K K O O Cu Cu O O K K O O Cu Cu O O K", "substrate_atoms": 70, "positions_from_the_learned_potential_A": [[3.92, 2.99, 7.17], [0.07, 2.18, 7.28], [0.07, 3.8, 7.29], [2.77, 0.0, 7.53], [3.85, 1.52, 8.04], [3.85, 4.46, 8.04], [1.21, 2.99, 8.37], [2.89, 2.99, 8.54], [0.22, 4.43, 8.86], [0.23, 1.54, 8.86], [1.27, 0.0, 9.18], [3.98, 3.92, 9.75], [3.98, 2.05, 9.75], [0.23, 2.99, 9.87], [2.07, 0.0, 10.9], [3.54, 5.03, 11.01], [3.55, 0.94, 11.01], [1.08, 2.98, 11.59], [2.08, 4.58, 11.94], [2.08, 1.39, 11.94], [4.62, 0.0, 12.22], [1.11, 0.0, 12.42], [3.65, 1.39, 12.71], [3.65, 4.58, 12.71], [4.64, 2.99, 13.06], [2.18, 0.94, 13.65], [2.18, 5.03, 13.65], [3.67, 0.0, 13.76], [0.23, 2.99, 14.78], [1.72, 2.05, 14.89], [1.72, 3.92, 14.89], [4.5, 0.0, 15.48], [0.25, 1.59, 15.83], [0.25, 4.38, 15.83], [2.79, 2.99, 16.12], [4.51, 2.99, 16.32], [1.82, 4.38, 16.6], [1.82, 1.59, 16.6], [2.81, 0.0, 16.95], [0.35, 3.92, 17.54], [0.35, 2.05, 17.54], [1.84, 2.99, 17.65], [3.64, 0.0, 18.67], [5.13, 5.03, 18.79], [5.13, 0.94, 18.79], [2.67, 2.99, 19.37], [3.66, 4.58, 19.72], [3.66, 1.39, 19.72], [0.97, 0.0, 20.01], [2.69, 0.0, 20.21], [5.23, 1.39, 20.49], [5.23, 4.58, 20.49], [0.98, 2.99, 20.85], [3.75, 0.93, 21.42], [3.76, 5.03, 21.41], [0.02, 5.97, 21.54], [1.83, 2.99, 22.57], [3.31, 2.04, 22.66], [3.33, 3.91, 22.65], [0.84, 0.0, 23.27], [1.84, 1.58, 23.63], [1.88, 4.4, 23.61], [4.4, 2.98, 23.82], [0.88, 2.99, 24.08], [3.49, 4.41, 24.3], [3.43, 1.55, 24.33], [4.48, 0.01, 24.8], [2.05, 3.99, 25.37], [1.97, 2.18, 25.29], [3.58, 2.97, 25.33], [2.76, 0.68, 50.43], [1.44, 2.66, 49.58], [4.09, 2.66, 49.59], [2.77, 3.8, 49.18], [0.15, 3.85, 49.21], [1.47, 4.99, 48.76], [4.06, 4.99, 48.76], [0.15, 1.05, 47.81], [2.76, 4.98, 46.22], [1.44, 1.13, 45.43], [4.1, 1.13, 45.42], [2.77, 2.18, 44.82], [0.15, 2.24, 44.84], [1.48, 3.29, 44.24], [4.06, 3.28, 44.23], [0.15, 5.43, 43.53], [2.76, 3.51, 41.85], [1.44, 5.66, 41.16], [4.1, 5.66, 41.15], [2.77, 0.73, 40.55], [0.15, 0.8, 40.57], [1.48, 1.84, 39.96], [4.06, 1.84, 39.96], [0.15, 3.99, 39.26], [2.76, 2.07, 37.58], [1.44, 4.21, 36.89], [4.1, 4.21, 36.88], [2.77, 5.26, 36.28], [0.15, 5.32, 36.3], [1.48, 0.39, 35.69], [4.06, 0.39, 35.68], [0.15, 2.54, 34.99], [2.76, 0.62, 33.31], [1.44, 2.77, 32.62], [4.1, 2.76, 32.61], [2.77, 3.81, 32.01], [0.15, 3.88, 32.03], [1.47, 4.94, 31.44], [4.06, 4.89, 31.34], [0.18, 1.14, 30.72], [2.58, 4.81, 29.11], [1.6, 1.03, 28.25], [4.27, 1.3, 28.43], [2.9, 1.79, 27.33], [0.42, 1.79, 27.16], [1.87, 4.65, 26.48], [4.24, 2.9, 26.56], [5.08, 4.94, 27.73]], "relaxed_positions_A": [[3.92, 2.99, 7.17], [0.07, 2.18, 7.28], [0.07, 3.8, 7.29], [2.77, 0.0, 7.53], [3.85, 1.52, 8.04], [3.85, 4.46, 8.04], [1.21, 2.99, 8.37], [2.89, 2.99, 8.54], [0.22, 4.43, 8.86], [0.23, 1.54, 8.86], [1.27, 0.0, 9.18], [3.98, 3.92, 9.75], [3.98, 2.05, 9.75], [0.23, 2.99, 9.87], [2.07, 0.0, 10.9], [3.54, 5.03, 11.01], [3.55, 0.94, 11.01], [1.08, 2.98, 11.59], [2.08, 4.58, 11.94], [2.08, 1.39, 11.94], [4.62, 0.0, 12.22], [1.11, 0.0, 12.42], [3.65, 1.39, 12.71], [3.65, 4.58, 12.71], [4.64, 2.99, 13.06], [2.18, 0.94, 13.65], [2.18, 5.03, 13.65], [3.67, 0.0, 13.76], [0.23, 2.99, 14.78], [1.72, 2.05, 14.89], [1.72, 3.92, 14.89], [4.5, 0.0, 15.48], [0.25, 1.59, 15.83], [0.25, 4.38, 15.83], [2.79, 2.99, 16.12], [4.51, 2.99, 16.32], [1.82, 4.38, 16.6], [1.82, 1.59, 16.6], [2.81, 0.0, 16.95], [0.35, 3.92, 17.54], [0.35, 2.05, 17.54], [1.84, 2.99, 17.65], [3.64, 0.0, 18.67], [5.13, 5.03, 18.79], [5.13, 0.94, 18.79], [2.67, 2.99, 19.37], [3.66, 4.58, 19.72], [3.66, 1.39, 19.72], [0.97, 0.0, 20.01], [2.69, 0.0, 20.21], [5.23, 1.39, 20.49], [5.23, 4.58, 20.49], [0.98, 2.99, 20.86], [3.75, 0.93, 21.42], [3.76, 5.04, 21.42], [0.02, 5.97, 21.54], [1.82, 3.0, 22.58], [3.3, 2.04, 22.66], [3.32, 3.93, 22.68], [0.84, 0.0, 23.28], [1.85, 1.58, 23.61], [1.87, 4.41, 23.64], [4.39, 2.98, 23.83], [0.88, 3.0, 24.11], [3.48, 4.43, 24.35], [3.43, 1.55, 24.34], [4.5, 0.03, 24.84], [2.06, 3.98, 25.41], [1.98, 2.19, 25.25], [3.56, 2.97, 25.37], [2.76, 0.65, 50.48], [1.43, 2.63, 49.63], [4.08, 2.63, 49.64], [2.76, 3.77, 49.23], [0.14, 3.82, 49.26], [1.47, 4.96, 48.81], [4.05, 4.96, 48.81], [0.14, 1.02, 47.86], [2.76, 4.95, 46.26], [1.43, 1.1, 45.48], [4.09, 1.1, 45.47], [2.76, 2.14, 44.87], [0.14, 2.21, 44.89], [1.47, 3.25, 44.29], [4.05, 3.25, 44.28], [0.14, 5.4, 43.58], [2.76, 3.48, 41.9], [1.43, 5.63, 41.21], [4.09, 5.62, 41.2], [2.76, 0.7, 40.6], [0.14, 0.76, 40.62], [1.47, 1.81, 40.01], [4.05, 1.8, 40.01], [0.14, 3.95, 39.31], [2.76, 2.03, 37.63], [1.43, 4.18, 36.94], [4.09, 4.18, 36.93], [2.76, 5.22, 36.33], [0.14, 5.29, 36.35], [1.47, 0.36, 35.74], [4.05, 0.36, 35.73], [0.14, 2.51, 35.04], [2.76, 0.59, 33.36], [1.43, 2.73, 32.66], [4.09, 2.73, 32.66], [2.76, 3.78, 32.06], [0.14, 3.84, 32.08], [1.47, 4.91, 31.5], [4.05, 4.87, 31.42], [0.18, 1.1, 30.75], [2.53, 4.82, 29.11], [1.57, 1.08, 28.34], [4.23, 1.29, 28.53], [2.88, 1.79, 27.42], [0.39, 1.78, 27.23], [1.84, 4.63, 26.56], [4.2, 2.84, 26.61], [5.0, 4.92, 27.7]], "largest_force_eV_per_A": 0.06}, "notes_on_the_results": {"warnings": ["The slab of B₆P carries a field, by which its levels are put 0.20 eV higher at the interface than in its middle. The values are less sure for that.", "The joined cell has rearranged, moving an atom of K in KCuO₂ by 1.4 Å, and another search could end elsewhere.", "The crystals have begun to react or mix, and the values include that. These atoms have lost at least half of their shortest bonds to their own crystal, and are bonded to the other: 1 O of KCuO₂ (from Cu to B)."]}, "run_times": ["structure search with the learned potential PET-MAD and D3 (118 atoms): 482 s on 16 vCPUs (AMD EPYC).", "r²SCAN+rVV10 potentials and edges of a bulk crystal in our DFT code, 2 runs (8 to 14 atoms): 3 to 5 s each on 16 vCPUs (AMD EPYC).", "HSE06 band edges of a bulk crystal in our DFT code, 2 runs (8 to 14 atoms): 8 to 12 s each on 16 vCPUs (AMD EPYC).", "r²SCAN+rVV10 relaxation of a slab in our DFT code, 3 runs (48 to 118 atoms): 87 to 463 s each on 16 vCPUs (Intel Xeon).", "r²SCAN+rVV10 single point of a slab in our DFT code, 3 runs (48 to 118 atoms): 38 to 199 s each on 16 vCPUs (Intel Xeon)."]}